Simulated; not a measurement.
{"formula": "Cs3NaIrO4", "space_group": "C2/c", "property": "Bader charges", "method": {"name": "r²SCAN, with Bader's analysis of the density", "program": "our DFT code", "known_error": "In our tests on over 100 crystals, our DFT code's and VASP's mean charges of an element differed by 0.01 e in the median, and by about 0.3 e at most, in perchlorates, where our DFT code's match a calculation with all the electrons."}, "notes": ["A Bader charge is not an oxidation state: in a salt it's usually smaller, and in an alloy it also counts how the atoms share the space.", "Our own script averages the atoms' charges, and gives any maximum of the density on a bond between two like atoms of a non-metal or metalloid to those atoms.", "The values leave out spin–orbit coupling.", "The remaining notes are on the crystal's structure and ground state.", "The magnetic orders were compared without spin–orbit coupling, which is strong on Ir, and can change which is lowest.", "r²SCAN can choose the wrong magnetic order, or give one to a crystal that really has none."], "caution": "The crystal's structure or ground state is in some doubt; see the notes after the results.", "values": {"mean_charges_e": {"Cs": 0.82, "Na": 0.86, "Ir": 1.34, "O": -1.16}, "mean_basin_volumes_Å3": {"Cs": 35.6, "Na": 9.1, "Ir": 21.6, "O": 16.8}}, "structure": {"cell": {"a": 10.879, "b": 11.039, "c": 6.859, "beta": 96.5}, "sites": [["Cs", "4e", 0, 0.0979, 0.25], ["Cs", "8f", 0.1631, 0.4207, 0.4354], ["Na", "4e", 0, 0.7729, 0.25], ["Ir", "4c", 0.25, 0.25, 0], ["O", "8f", 0.0935, 0.3262, 0.0178], ["O", "8f", 0.1656, 0.1141, 0.8733]], "relaxed_in": "r²SCAN", "starting_structure": "a guess, made by putting other elements into another crystal's structure, and relaxing or resizing it with learned potentials"}, "ground_state": {"method": "r²SCAN", "program": "our DFT code", "energy_above_hull_meV_per_atom": 0, "magnetic_order": "antiferromagnetic"}, "notes_on_the_results": {"notes": ["The remaining notes are on the crystal's structure and ground state.", "Without a U, the gap in r²SCAN of a compound with moments on an open d shell can be several times too narrow."]}, "run_times": {"this_property": ["Our DFT code, r²SCAN single point with Bader charges (18 atoms, 108 k-points, spin-polarised): 30 s on 16 vCPUs (AMD EPYC)."]}}